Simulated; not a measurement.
{"property": "local vibrational modes of a defect", "host": "hexagonal La₂O₃", "formula": "La2O3", "defect": "N on a site of O paired with N on a site of O", "symbol": "N_O–N_O", "charge": "+4", "space_group_of_the_host": "P-3m1", "series": ["Local modes of N on a site of O paired with another defect, in hexagonal La₂O₃", "Local modes of N_O–N_O in hexagonal La₂O₃, by charge", "Local modes of N_O–N_O(+4) across hosts"], "method": "Every value is calculated by DFT, and not measured, in the plane-wave PAW program VASP 6.6.1, and is in the meta-GGA r²SCAN unless it's under another method's name. The cell has 70 sites, on the lattice of r²SCAN in our DFT code, with one mean-value k-point, a cutoff of 500 eV and the PAW files La_GW, N_GW_new and O_GW_new. Its charge has a uniform background, and its forces no correction for that. Each run began with a rough one in PBEsol, from neutral atoms, whose mismatch in charge can set off a BRMIX warning there. The form and spin that it starts from were the lowest at this charge in HSE06, in a search of many sites, shapes and spins in our DFT code, on an earlier build, in which this charge is stable for some Fermi levels. That leaves out states whose carrier spreads into the host's bands. Such a search misses a lower form in about 4% of cases. r²SCAN relaxed that start, and moved each light atom (N#2 and N#1) by ±0.02 Å along three axes. The other force constants began as the perfect supercell's in r²SCAN, with guessed springs for new bonds. Those that a local mode needs were then calculated, by further moves along it, until at least 95% of it lay along calculated moves. That analysis is by our own code. To compare methods, the screened hybrid HSE06 and the GGAs PBEsol and RPBE were each set to relax the defect in that cell, and to move it there along the highest of those modes, up to three (only the highest of a degenerate set), allowing for a small change in their shape. All keep that one lattice. Each method's own would change its values. There is no dispersion term, spin–orbit coupling, temperature or zero-point expansion of the lattice.", "lab_check": "For modes of heavier atoms, r²SCAN passed a check against 45 measured lines in semiconductors, with none in an oxide. It found no mode for one. Its harmonic values of the rest were 2.0% off on average and 9% at worst, and its changes between defects in one host were 8% off, with the right sign in 269 of the 270 that were over 3%. HSE06 was about 2% off, and PBEsol and RPBE 3 to 4% too low. Over both H and heavier atoms, 45 isotope shifts were 4.6% off. Most of the measured lines were read in abstracts, reviews and tables, and no mode in a gap of the host's bands was among them.", "known_error": "In 95 defects in oxides, nitrides and other crystals with wide gaps, a cell of about twice this size changed local modes by 0.5% on average and 2.6% at most, but for one that relaxed otherwise. A 2×2×2 k-mesh changed those of about 120 defects by 0.2% on average and 3% at most. Harder PAW files at 950 eV changed 115 defects' modes by 0.5% on average and 7% at most. Moving every atom changed three defects' by at most 0.2%. A mode near a band's edge can count as local in one cell and not in another, and one can be missed if it's weakly localised, above all in a gap, or if it lies mostly on a displaced neighbour. Under 1,000 cm⁻¹ HSE06's values, which come from its forces, are now and then rough. ", "definitions": "A local mode here lies outside the perfect crystal's phonon bands (over 1% above their top, or in a gap and 2.5% clear of them), and has at least 30% of its kinetic energy on the light atoms and their neighbours. The defect's other atoms may have modes of their own, which are given apart, and only where they were calculated and lie over 2% above the bands. The point group is that of the atoms within about 3 Å of the defect, to 0.05 Å. Modes that it makes degenerate are given as one, at their mean, since the cell's shape and its k-points can split them, and can lower the point group too. Wavenumbers are harmonic unless they're called anharmonic, and are for each element's commonest isotope. Whether a mode shows in infrared absorption or Raman scattering isn't calculated. A light atom's force constants and own wavenumbers are with every other atom held, along its three principal axes, and aren't lines of a spectrum. Its quartiles are those of the wavenumbers among which its kinetic energy along that axis is shared once all atoms move. Inside the host's bands these are rough, since they rest mostly on the perfect crystal's force constants, and are no sharp lines. A small v is a vacancy.", "structure_in_r²SCAN": {"shape": "One N lies 0.89 Å from a 4-fold site of O, with 1 N at 1.11 Å, 4 La at 2.70 to 3.06 Å and 6 O at 2.76 to 3.26 Å. One N lies 0.89 Å from a 4-fold site of O, with 1 N at 1.11 Å, 4 La at 2.70 to 3.08 Å and 6 O at 2.77 to 3.26 Å. Those two atoms are 1.11 Å apart. Of the host's other atoms, these have drawn together: La–O from 3.68 to 2.86 Å and O–La from 3.68 to 2.86 Å.", "point_group": "Ci, but within 0.15 Å of C2h", "atoms_Å": {"N#1": "0.000 0.000 0.000", "N#2": "0.773 0.432 0.676", "La#3": "-0.865 -0.553 2.580", "La#4": "1.663 0.942 -1.904", "La#5": "1.409 3.101 1.969", "La#6": "-2.641 0.811 -1.284", "La#7": "-0.610 -2.708 -1.294", "La#8": "3.436 -0.419 1.958"}, "largest_force_left_eV/Å": 0.008}, "electrons_in_r²SCAN": {"net_spin_μB": 0, "least_gap_within_one_spin_at_the_k_point_eV": 1.91, "energies_of_other_net_spins_above_it_unrelaxed_eV": {"2 μB": 2.52}}, "top_of_the_host's_phonon_bands_in_r²SCAN": "552 cm⁻¹, from the force constants of a perfect cell of 120 sites. Those lack the long-range field of the longest longitudinal optical waves, which may lie higher, or in a gap. Without that field a gap among the optical bands can also close, and a mode in it then isn't listed.", "local_modes": [{"r²SCAN_wavenumber_cm⁻¹": 2251, "degeneracy": 1, "lies": "308% above the host's phonon bands", "motion": "It mainly stretches N#1–N#2.", "shares_of_its_kinetic_energy": {"N#1": 0.5, "N#2": 0.5}, "moves_for_a_longest_of_1": {"N#1": "-0.69 -0.38 -0.61", "N#2": "0.69 0.38 0.61"}, "changes_of_bonds_with_those_moves": {"N#1–N#2": 2.0, "N#2–La#3": 0.13, "N#2–La#4": 0.28, "N#2–La#5": -0.74, "N#2–La#8": -0.75, "N#1–La#4": 0.13, "N#1–La#3": 0.28, "N#1–La#6": -0.75, "N#1–La#7": -0.74}, "direction_of_N#2's_move": "52° from the c axis", "isotopes_in_r²SCAN": [{"change": "¹⁵N in place of ¹⁴N at N#2 and N#1", "wavenumber_cm⁻¹": 2175, "shift_cm⁻¹": -76.1}], "by_method_cm⁻¹": {"r²SCAN": 2251, "HSE06": 2409, "PBEsol": 2171, "RPBE": 2154}, "methods'_range_as_%_of_their_mean": 11.4}], "light_atoms_in_r²SCAN": [{"atom": "N#2", "neighbours_Å": {"N#1": 1.114, "La#3": 2.697, "La#4": 2.776, "La#5": 3.034, "La#8": 3.076}, "principal_axes": [{"axis": "-0.69 -0.38 -0.61", "force_constant_eV/Å²": 130.8, "own_wavenumber_cm⁻¹": 1594, "quartiles_cm⁻¹": [120, 490, 2250]}, {"axis": "-0.54 -0.30 0.79", "force_constant_eV/Å²": 6.71, "own_wavenumber_cm⁻¹": 361, "quartiles_cm⁻¹": [360, 370, 380]}, {"axis": "0.48 -0.87 0.00", "force_constant_eV/Å²": 1.05, "own_wavenumber_cm⁻¹": 143, "quartiles_cm⁻¹": [70, 160, 190]}]}, {"atom": "N#1", "neighbours_Å": {"N#2": 1.114, "La#4": 2.698, "La#3": 2.776, "La#6": 3.046, "La#7": 3.062}, "principal_axes": [{"axis": "-0.69 -0.38 -0.61", "force_constant_eV/Å²": 130.8, "own_wavenumber_cm⁻¹": 1594, "quartiles_cm⁻¹": [120, 480, 2250]}, {"axis": "-0.54 -0.30 0.79", "force_constant_eV/Å²": 6.71, "own_wavenumber_cm⁻¹": 361, "quartiles_cm⁻¹": [360, 370, 380]}, {"axis": "0.49 -0.87 0.00", "force_constant_eV/Å²": 1.05, "own_wavenumber_cm⁻¹": 142, "quartiles_cm⁻¹": [70, 160, 190]}]}], "bonds_by_method_Å": {"N#1–N#2": {"r²SCAN": 1.114, "HSE06": 1.103, "PBEsol": 1.126, "RPBE": 1.128}}, "host_crystal": {"primitive_cell_Å": ["3.9352 0.0000 0.0000", "-1.9676 3.4080 0.0000", "0.0000 0.0000 6.1270"], "supercell_matrices": {"70 sites": [[2, -1, 0], [-1, -3, -1], [1, 3, -1]]}}, "run_times": ["r²SCAN relaxation, force constants and local modes, in VASP, in the small cell (70 atoms): 7,651 s on 16 vCPUs (AMD EPYC).", "HSE06 relaxation and displacements, in VASP, in the small cell (70 atoms): 6,960 s on 32 vCPUs (AMD EPYC).", "PBEsol relaxation and displacements, in VASP, in the small cell (70 atoms): 1,636 s on 16 vCPUs (Intel Xeon).", "RPBE relaxation and displacements, in VASP, in the small cell (70 atoms): 1,581 s on 16 vCPUs (Intel Xeon).", "r²SCAN single point at another spin, in VASP, in the small cell (70 atoms): 579 s on 16 vCPUs (Intel Xeon)."]}